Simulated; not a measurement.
{"formula": "W4Al11", "space_group": "P-1", "property": "orbital make-up of the electronic states", "method": {"name": "r²SCAN, with Löwdin's projections of the states", "program": "our DFT code", "known_error": "In our tests on 61 crystals, our DFT code and VASP agreed within 0.05 eV on a centre and 1 point on a share nine times in ten, but another choice of orbitals often changes a share by 10 to 60% of itself, and typically moves a centre by 0.1 eV, or by 0.3 for an early metal's d and 0.7 for a metal's p."}, "notes": ["Our DFT code projects the states on free atoms' orbitals, made orthogonal by Löwdin's method, and our own script averages over energy, so counts and shares are approximate.", "A shell's centre is the mean energy of the middle 80% of its filled states, over all its element's atoms, and its marks are the means around their 10% and 90% points. Its count includes its share of the bonds, so a formally empty shell has one too.", "Energies are from the Fermi level, and states are counted down to −17 eV. A shell may have gaps between its marks, so its centre is a mean and needn't be a level. Weight in a distant band can pull a mark far out, and the centre too.", "Densities of states are of both spins, and are converged to about 5%, except beside narrow peaks and in dips. Those at the Fermi level are averaged over about 0.1 eV, so beside a steep edge they take in its tail.", "The rest of the states lies in shells that aren't named, such as most elements' outer s, or in no orbital, as between the atoms. Most metals' empty p shells aren't projected on, so their neighbours' counts and shares take in part of that weight.", "These states are calculated without spin–orbit coupling, which would split W 5d."], "structure": {"cell": {"a": 5.134, "b": 5.292, "c": 9.154, "alpha": 74.23, "beta": 88.44, "gamma": 80.58}, "sites": [["W", "2i", 0.3225, 0.8751, 0.586], ["W", "2i", 0.347, 0.6025, 0.1272], ["Al", "1a", 0, 0, 0], ["Al", "2i", 0.0796, 0.8527, 0.3157], ["Al", "2i", 0.1348, 0.56, 0.871], ["Al", "2i", 0.1481, 0.3183, 0.3755], ["Al", "2i", 0.4086, 0.349, 0.6311], ["Al", "2i", 0.4987, 0.0833, 0.1347]], "relaxed_in": "r²SCAN", "starting_structure": "a guess, made by putting other elements into another crystal's structure, and relaxing or resizing it with learned potentials"}, "values": {"filled_shells": {"W 5d": {"electrons_per_atom": 5.4, "centre_eV": -2.26, "lower_mark_eV": -5.1, "upper_mark_eV": -0.5}, "Al 3p": {"electrons_per_atom": 2.1, "centre_eV": -3.83, "lower_mark_eV": -8.0, "upper_mark_eV": -0.9}}, "states_at_the_fermi_level_per_eV_per_atom": 0.31, "mean_states_per_eV_per_atom_in_ranges_from_the_fermi_level": {"−1.5 to 0 eV": 0.54, "−0.3 to 0 eV": 0.44, "0 to 0.3 eV": 0.25, "0 to 1.5 eV": 0.28}, "shares_at_the_fermi_level_percent": {"W 5d": 62, "Al 3p": 30, "the rest": 9}, "states_at_the_fermi_level_per_eV_per_atom_of_its_element": {"W 5d": 0.72, "Al 3p": 0.13}}, "ground_state": {"method": "r²SCAN", "program": "our DFT code", "energy_above_hull_meV_per_atom": 64, "magnetic_order": "none"}, "notes_on_the_results": {"notes": ["Within 1.5 eV of the Fermi level the density of states, per eV and atom and averaged over about 0.1 eV, is highest (0.82) at −1.45 eV. Within 1.5 eV of the Fermi level it is lowest (0.18) at +0.65 eV."]}, "run_times": {"this_property": ["Our DFT code, r²SCAN single point with density of states (15 atoms, 196 k-points, 1,352-point k-mesh for the density of states): 94 s on 16 vCPUs (Intel Xeon)."]}}